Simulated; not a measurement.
{"property": "local vibrational modes of a defect", "host": "monoclinic ZrO₂", "formula": "ZrO2", "defect": "C on a site of O paired with C on a site of O", "symbol": "C_O–C_O", "charge": "-2", "space_group_of_the_host": "P2_1/c", "series": ["Local modes of C on a site of O paired with another defect, in monoclinic ZrO₂", "Local modes of C_O–C_O in monoclinic ZrO₂, by charge", "Local modes of C_O–C_O(-2) across hosts"], "method": "Every value is calculated by DFT, and not measured, in the plane-wave PAW program VASP 6.6.1, and is in the meta-GGA r²SCAN unless it's under another method's name. The cell has 72 sites, on the lattice of r²SCAN in our DFT code, with one mean-value k-point, a cutoff of 500 eV and the PAW files C_GW_new, O_GW_new and Zr_sv_GW. Its charge has a uniform background, and its forces no correction for that. Each run began with a rough one in PBEsol, from neutral atoms, whose mismatch in charge can set off a BRMIX warning there. The form and spin that it starts from were the lowest at this charge in HSE06, in a search of many sites, shapes and spins in our DFT code, on an earlier build, in which this charge is stable for some Fermi levels. That leaves out states whose carrier spreads into the host's bands. Such a search misses a lower form in about 4% of cases. r²SCAN relaxed that start, and moved each light atom (C#2 and C#1) by ±0.02 Å along three axes. The other force constants began as the perfect supercell's in r²SCAN, with guessed springs for new bonds. Those that a local mode needs were then calculated, by further moves along it, until at least 95% of it lay along calculated moves. That analysis is by our own code. To compare methods, the screened hybrid HSE06 and the GGAs PBEsol and RPBE were each set to relax the defect in that cell, and to move it there along the highest of those modes, up to three (only the highest of a degenerate set), allowing for a small change in their shape. All keep that one lattice. Each method's own would change its values. There is no dispersion term, spin–orbit coupling, temperature or zero-point expansion of the lattice.", "lab_check": "For modes of heavier atoms, r²SCAN passed a check against 45 measured lines in semiconductors, with none in an oxide. It found no mode for one. Its harmonic values of the rest were 2.0% off on average and 9% at worst, and its changes between defects in one host were 8% off, with the right sign in 269 of the 270 that were over 3%. HSE06 was about 2% off, and PBEsol and RPBE 3 to 4% too low. Over both H and heavier atoms, 45 isotope shifts were 4.6% off. Most of the measured lines were read in abstracts, reviews and tables, and no mode in a gap of the host's bands was among them.", "known_error": "In 95 defects in oxides, nitrides and other crystals with wide gaps, a cell of about twice this size changed local modes by 0.5% on average and 2.6% at most, but for one that relaxed otherwise. A 2×2×2 k-mesh changed those of about 120 defects by 0.2% on average and 3% at most. Harder PAW files at 950 eV changed 115 defects' modes by 0.5% on average and 7% at most. Moving every atom changed three defects' by at most 0.2%. A mode near a band's edge can count as local in one cell and not in another, and one can be missed if it's weakly localised, above all in a gap, or if it lies mostly on a displaced neighbour. Under 1,000 cm⁻¹ HSE06's values, which come from its forces, are now and then rough. ", "definitions": "A local mode here lies outside the perfect crystal's phonon bands (over 1% above their top, or in a gap and 2.5% clear of them), and has at least 30% of its kinetic energy on the light atoms and their neighbours. The defect's other atoms may have modes of their own, which are given apart, and only where they were calculated and lie over 2% above the bands. The point group is that of the atoms within about 3 Å of the defect, to 0.05 Å. Modes that it makes degenerate are given as one, at their mean, since the cell's shape and its k-points can split them, and can lower the point group too. Wavenumbers are harmonic unless they're called anharmonic, and are for each element's commonest isotope. Whether a mode shows in infrared absorption or Raman scattering isn't calculated. A light atom's force constants and own wavenumbers are with every other atom held, along its three principal axes, and aren't lines of a spectrum. Its quartiles are those of the wavenumbers among which its kinetic energy along that axis is shared once all atoms move. Inside the host's bands these are rough, since they rest mostly on the perfect crystal's force constants, and are no sharp lines. A small v is a vacancy.", "structure_in_r²SCAN": {"shape": "One C lies 0.50 Å from a 4-fold site of O, with 1 C at 1.52 Å, 4 Zr at 2.12 to 2.27 Å and 1 O at 2.68 Å. One C lies 0.68 Å from a 3-fold site of O, with 1 C at 1.52 Å, 4 Zr at 2.14 to 2.70 Å and 1 O at 2.66 Å. Those two atoms are 1.52 Å apart.", "point_group": "C1", "atoms_Å": {"C#1": "0.000 0.000 0.000", "C#2": "-1.179 -0.584 -0.756", "Zr#3": "-1.147 -1.152 1.364", "Zr#4": "-0.639 1.280 -1.667", "Zr#5": "-3.154 -1.366 -1.055", "Zr#6": "1.031 1.415 1.434", "Zr#7": "1.351 -1.479 -1.076", "O#8": "0.020 -2.846 -0.040"}, "largest_force_left_eV/Å": 0.008}, "electrons_in_r²SCAN": {"net_spin_μB": 0, "least_gap_within_one_spin_at_the_k_point_eV": 1.66, "energies_of_other_net_spins_above_it_unrelaxed_eV": {"2 μB": 1.65}}, "top_of_the_host's_phonon_bands_in_r²SCAN": "806 cm⁻¹, from the force constants of a perfect cell of 144 sites. Those lack the long-range field of the longest longitudinal optical waves, which may lie higher, or in a gap. Without that field a gap among the optical bands can also close, and a mode in it then isn't listed.", "local_modes": [{"r²SCAN_wavenumber_cm⁻¹": 988, "degeneracy": 1, "lies": "23% above the host's phonon bands", "motion": "It mainly stretches C#1–C#2.", "shares_of_its_kinetic_energy": {"C#2": 0.54, "C#1": 0.45}, "moves_for_a_longest_of_1": {"C#1": "0.59 0.49 0.49", "C#2": "-0.77 -0.52 -0.36"}, "changes_of_bonds_with_those_moves": {"C#1–C#2": 1.87, "C#2–Zr#4": 0.52, "C#2–Zr#5": -0.98, "C#2–Zr#3": 0.24, "C#2–Zr#7": 0.51, "C#1–Zr#3": 0.28, "C#1–Zr#4": 0.28, "C#1–Zr#6": -0.9, "C#1–Zr#7": 0.21}, "isotopes_in_r²SCAN": [{"change": "¹³C in place of ¹²C at C#2 and C#1", "wavenumber_cm⁻¹": 950, "shift_cm⁻¹": -38.3}], "by_method_cm⁻¹": {"r²SCAN": 988, "HSE06": 1018, "PBEsol": 1009, "RPBE": 989}, "methods'_range_as_%_of_their_mean": 3.0}], "light_atoms_in_r²SCAN": [{"atom": "C#2", "neighbours_Å": {"C#1": 1.518, "Zr#4": 2.144, "Zr#5": 2.144, "Zr#3": 2.195, "O#8": 2.658, "Zr#7": 2.703}, "principal_axes": [{"axis": "0.74 0.66 0.11", "force_constant_eV/Å²": 29.3, "own_wavenumber_cm⁻¹": 814, "quartiles_cm⁻¹": [540, 810, 990]}, {"axis": "-0.22 0.40 -0.89", "force_constant_eV/Å²": 23.0, "own_wavenumber_cm⁻¹": 721, "quartiles_cm⁻¹": [690, 740, 810]}, {"axis": "0.64 -0.63 -0.44", "force_constant_eV/Å²": 7.69, "own_wavenumber_cm⁻¹": 417, "quartiles_cm⁻¹": [320, 400, 500]}]}, {"atom": "C#1", "neighbours_Å": {"C#2": 1.518, "Zr#3": 2.122, "Zr#4": 2.196, "Zr#6": 2.263, "Zr#7": 2.274}, "principal_axes": [{"axis": "0.64 0.69 0.33", "force_constant_eV/Å²": 26.3, "own_wavenumber_cm⁻¹": 772, "quartiles_cm⁻¹": [500, 770, 990]}, {"axis": "0.10 0.36 -0.93", "force_constant_eV/Å²": 23.3, "own_wavenumber_cm⁻¹": 727, "quartiles_cm⁻¹": [730, 740, 810]}, {"axis": "0.76 -0.63 -0.16", "force_constant_eV/Å²": 12.9, "own_wavenumber_cm⁻¹": 541, "quartiles_cm⁻¹": [490, 550, 610]}]}], "bonds_by_method_Å": {"C#1–C#2": {"r²SCAN": 1.518, "HSE06": 1.516, "PBEsol": 1.506, "RPBE": 1.522}}, "host_crystal": {"primitive_cell_Å": ["5.1534 0.0000 -0.0098", "0.0000 5.2249 0.0000", "-0.8617 0.0000 5.2606"], "supercell_matrices": {"72 sites": [[-1, 1, 1], [-1, -1, 1], [1, 0, 2]]}}, "run_times": ["r²SCAN relaxation, force constants and local modes, in VASP, in the small cell (72 atoms): 2,175 s on 16 vCPUs (AMD EPYC).", "HSE06 relaxation and displacements, in VASP, in the small cell (72 atoms): 2,929 s on 32 vCPUs (AMD EPYC).", "PBEsol relaxation and displacements, in VASP, in the small cell (72 atoms): 298 s on 16 vCPUs (AMD EPYC).", "RPBE relaxation and displacements, in VASP, in the small cell (72 atoms): 471 s on 16 vCPUs (AMD EPYC).", "r²SCAN single point at another spin, in VASP, in the small cell (72 atoms): 259 s on 16 vCPUs (AMD EPYC)."]}